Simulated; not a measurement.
{"material": "Pbca ZnSb(010) on P-4m2 InGaAs₂(100) [zincblende (110)]", "family": "junctions of semiconductors and insulators", "design": {"substrate": "InGaAs2", "film": "ZnSb", "fit": 1}, "method": "One abrupt interface between two stoichiometric slabs in vacuum, at 0 K, with the film strained to the substrate. Indices are on the axes of each space group's standard setting. Each crystal was relaxed beforehand in r²SCAN+rVV10 in VASP. The learned potential PET-MAD ranked its faces and endings, and with D3 chose the arrangement, and but for magnetic metals and some other magnets set the film's thinning and inner displacements and each slab's far face, which DFT holds as they are. r²SCAN+rVV10 in our DFT code (PAW, 480 eV, dipole correction) relaxed up to 6 Å on each side of the interface, and the same atoms of each slab alone, for up to three pairs of endings. The values are those of the pair with the highest work of separation less the cost of its two cuts, which is the potential's less what the bare slabs gain in DFT. Band edges are those of the unstrained bulk crystals in HSE06, plus any spin–orbit shift, lined up by the atoms' potentials in each slab's middle, and followed to the interface along any field there. The spin–orbit shifts of InGaAs₂ and ZnSb are from r²SCAN in VASP.", "check_against_measurements": {"summary": "The valence offsets were compared with published measurements on 103 pairs, whatever face was measured, and the conduction offsets on 40, many of them derived from measured gaps. They were 0.91 and 0.93 eV off (root mean square). Half of the valence offsets were within 0.38 eV, but 19 missed by over 1 eV, and the worst by 3.9 eV. Sorted afterwards, those with a face that is said to be made neutral by a partly filled plane, or with a warning of a field, did no better than predicting no change, and those with a gap of over 6 eV were about 1.2 eV off. The work and the dipole are unchecked. About a fifth of the library was added after this comparison: most of its magnets, ordered alloys and semimetals, every crystal of over 24 atoms, and those with Pr, Nd or a noble gas.", "properties": {"valence offset": {"bar": "missed, with a mean error in a change of 0.92 eV, against a bar of 0.35 and 1.76 for predicting no change", "least_change_taken_as_resolved": "0.95 eV"}, "conduction offset": {"bar": "missed, with a mean error in a change of 0.70 eV, against a bar of 0.35 and 1.42 for predicting no change", "least_change_taken_as_resolved": "0.95 eV"}}}, "warnings": ["Under this face, InGaAs₂'s ordered cell has planes with unlike shares of In and Ga, where a random alloy's are alike. So its bare levels and the values belong to this ordering and ending, and needn't be the alloy's.", "InGaAs₂ is a small ordered cell, which stands for a crystal whose mixed atoms are usually disordered. Its gap and band edges may differ from a random one's by a few tenths of an eV.", "Nothing tests how far the two crystals would react in time, or whether this interface could be grown. Other faces, endings or oxygen contents can give very different values."], "caution": "Some of these results are doubtful; see the notes after them.", "substrate": {"formula": "InGaAs2", "space_group": "P-4m2", "lattice_lengths_A": [4.129, 4.129, 5.929], "face": "(100)", "cells_in_the_ending": 1, "outer_planes_before_relaxing": "GaAs, InAs at 2.1 Å", "on_the_relaxed_bare_face": "each element's outermost atom lies at a depth of 0.0 Å for As, 0.8 Å for Ga and 2.2 Å for In", "hse06_gap_eV": 0.56, "r2scan_rvv10_gap_without_spin_orbit_coupling_eV": 0.33, "spin_orbit_coupling_included": true, "bare_ionisation_energy_eV": 5.18, "bare_electron_affinity_eV": 4.62}, "film": {"formula": "ZnSb", "space_group": "Pbca", "lattice_lengths_A": [6.194, 7.691, 8.097], "face": "(010)", "cells_in_the_ending": 1, "outer_planes_before_relaxing": "Zn₂Sb₂, Zn₂Sb₂ at 1.5 Å", "on_the_relaxed_bare_face": "each element's outermost atom lies at a depth of 0.0 Å for Sb and 0.9 Å for Zn", "note": "The lattice lengths are the unstrained crystal's, and the bare levels the strained film's.", "hse06_gap_eV": 0.57, "r2scan_rvv10_gap_without_spin_orbit_coupling_eV": 0.43, "spin_orbit_coupling_included": true, "bare_ionisation_energy_eV": 4.5, "bare_electron_affinity_eV": 3.93}, "fit": "1 cell of ZnSb(010) on 2 of InGaAs₂(100), with [100] along [001], in 49.0 Å² and 96 atoms; the film is strained by +2.0% and −4.3% in the plane and +1.0% along its normal", "values": {"valence_offset_eV": 0.32, "conduction_offset_eV": 0.33, "work_of_separation_J_per_m2": 0.92, "shortest_distance_across_A": 2.39, "interface_dipole_eV": -0.36, "alignment": "staggered (type II), with the lower conduction edge in InGaAs₂ and the higher valence edge in ZnSb"}, "standard_errors": {"valence_offset_eV": 0.2, "conduction_offset_eV": 0.2, "interface_dipole_eV": 0.2}, "definitions": {"valence_offset_eV": "The film's valence edge less the substrate's.", "conduction_offset_eV": "The film's conduction edge less the substrate's.", "work_of_separation_J_per_m2": "The energy to part the interface into two relaxed slabs, with the film still strained.", "shortest_distance_across_A": "The shortest distance between an atom of the substrate and one of the film.", "interface_dipole_eV": "How far joining raises the film's levels against the substrate's, from where a common vacuum level puts them.", "standard_errors": "Rough allowances for tied endings, a field in a slab, charge in r²SCAN's bands or a semimetal's gap on the k-mesh. They aren't statistical, and leave out the method's own error."}, "search": ["the learned potential PET-MAD, with D3's dispersion, relaxed 32 placings of 2 pairs of endings, and has a work of separation of 0.92 J/m² for this one", "InGaAs₂ ends, before relaxing and in one cell of its face, in GaAs, InAs at 2.1 Å", "ZnSb ends, before relaxing and in one cell of its face, in Zn₂Sb₂, Zn₂Sb₂ at 1.5 Å", "InGaAs₂'s indices are on its ordered cell's axes, and its (100) is the (110) face of its parent zincblende"], "other_endings": ["in the same DFT with InGaAs₂ ending in InAs, GaAs at 2.1 Å, which ranks 0.07 J/m² behind: valence offset +0.33 eV, conduction offset +0.34 eV, dipole −0.14 eV and work of separation 0.85 J/m², with a bare ionisation energy of 4.96 eV for InGaAs₂ and Zn–As nearest across (its joined cell's furthest atom, of In, moved 0.28 Å; less sure, for charge in r²SCAN's own bands)"], "bonding": "shortest distance across 2.39 Å (Zn–As, the film's atom first); contacts within 1.17 times their covalent radii and 0.7 Å of both atoms' shortest: Zn–As 2.0 per nm² at 2.39 Å, Zn–Ga 2.0 per nm² at 2.41 Å, Sb–As 2.0 per nm² at 2.68 Å, Sb–Ga 2.0 per nm² at 2.70 Å", "structure": {"cell_A": [[0.0, 5.929, 0.0], [-8.257, 0.0, 0.0], [0.0, 0.0, 60.48]], "symbols": "In As Ga As In As Ga As In As Ga As In As Ga As In As Ga As In As Ga As In As Ga As In As Ga As In As Ga As In As Ga As In As Ga As In As Ga As Zn Zn Sb Sb Sb Sb Zn Zn Zn Zn Sb Sb Sb Sb Zn Zn Zn Zn Sb Sb Sb Sb Zn Zn Zn Zn Sb Sb Sb Sb Zn Zn Zn Zn Sb Sb Sb Sb Zn Zn Zn Zn Sb Sb Sb Sb Zn Zn", "substrate_atoms": 48, "positions_from_the_learned_potential_A": [[-4.13, 5.51, 7.74], [-2.07, 4.1, 7.1], [-2.06, 2.98, 9.3], [-4.13, 1.6, 9.35], [-4.13, 5.92, 11.44], [-2.06, 4.31, 11.42], [-2.06, 2.96, 13.49], [-4.13, 1.6, 13.49], [-4.13, 0.0, 15.55], [-2.06, 4.33, 15.55], [-2.06, 2.96, 17.62], [-4.13, 1.6, 17.62], [-4.13, 0.0, 19.68], [-2.06, 4.33, 19.68], [-2.06, 2.96, 21.75], [-4.13, 1.6, 21.75], [-4.13, 0.0, 23.81], [-2.06, 4.33, 23.81], [-2.07, 2.92, 25.82], [-4.14, 1.59, 25.9], [-4.09, 5.93, 27.99], [-2.09, 4.29, 27.84], [-1.97, 3.18, 30.0], [-4.04, 1.67, 30.05], [-0.01, 5.51, 7.74], [-6.2, 4.1, 7.1], [-6.19, 2.98, 9.3], [-8.26, 1.6, 9.35], [-8.26, 5.92, 11.44], [-6.19, 4.31, 11.42], [-6.19, 2.96, 13.49], [0.0, 1.6, 13.49], [0.0, 0.0, 15.55], [-6.19, 4.33, 15.55], [-6.19, 2.96, 17.62], [0.0, 1.6, 17.62], [0.0, 0.0, 19.68], [-6.19, 4.33, 19.68], [-6.19, 2.96, 21.75], [0.0, 1.6, 21.75], [0.0, 0.0, 23.81], [-6.19, 4.33, 23.81], [-6.19, 2.97, 25.86], [-8.25, 1.58, 25.9], [-0.04, 5.88, 27.95], [-6.17, 4.35, 27.92], [-6.24, 2.86, 29.84], [-0.07, 1.59, 29.98], [-4.06, 1.94, 52.47], [-6.25, 4.91, 52.45], [-2.19, 3.54, 53.38], [-8.12, 0.57, 53.38], [-3.78, 5.25, 51.76], [-6.53, 2.29, 51.77], [-1.72, 1.31, 51.62], [-0.33, 4.27, 51.62], [-4.12, 4.13, 49.36], [-6.19, 1.18, 49.38], [-2.16, 2.25, 49.17], [-8.14, 5.21, 49.18], [-4.0, 0.56, 47.91], [-6.31, 3.51, 47.9], [-2.03, 4.59, 47.75], [-0.01, 1.62, 47.74], [-4.14, 1.62, 45.49], [-6.16, 4.59, 45.47], [-2.18, 3.51, 45.33], [-8.14, 0.55, 45.31], [-3.97, 5.21, 44.02], [-6.29, 2.23, 44.03], [-2.03, 1.18, 43.86], [-8.25, 4.13, 43.86], [-4.12, 4.13, 41.59], [-6.15, 1.18, 41.6], [-2.16, 2.23, 41.43], [-8.1, 5.21, 41.44], [-4.0, 0.56, 40.14], [-6.31, 3.51, 40.13], [-2.03, 4.59, 39.98], [-0.01, 1.62, 39.96], [-4.14, 1.62, 37.72], [-6.16, 4.59, 37.7], [-2.18, 3.51, 37.56], [-8.14, 0.55, 37.54], [-4.0, 5.21, 36.26], [-6.3, 2.23, 36.26], [-2.04, 1.16, 36.11], [-0.0, 4.12, 36.11], [-4.09, 4.06, 33.88], [-6.17, 1.18, 33.84], [-2.15, 2.27, 33.74], [-8.15, 5.16, 33.67], [-3.92, 0.51, 32.46], [-6.26, 3.51, 32.45], [-1.95, 4.54, 32.01], [-8.26, 1.55, 32.37]], "relaxed_positions_A": [[-4.13, 5.51, 7.74], [-2.07, 4.1, 7.1], [-2.06, 2.98, 9.3], [-4.13, 1.6, 9.35], [-4.13, 5.92, 11.44], [-2.06, 4.31, 11.42], [-2.06, 2.96, 13.49], [-4.13, 1.6, 13.49], [-4.13, 0.0, 15.55], [-2.06, 4.33, 15.55], [-2.06, 2.96, 17.62], [-4.13, 1.6, 17.62], [-4.13, 0.0, 19.68], [-2.06, 4.33, 19.68], [-2.06, 2.96, 21.75], [-4.13, 1.6, 21.75], [-4.13, 0.0, 23.81], [-2.06, 4.33, 23.81], [-2.07, 2.92, 25.83], [-4.14, 1.58, 25.9], [-4.09, 5.93, 28.0], [-2.09, 4.3, 27.83], [-1.96, 3.21, 30.02], [-4.04, 1.68, 30.04], [-0.01, 5.51, 7.74], [-6.2, 4.1, 7.1], [-6.19, 2.98, 9.3], [-8.26, 1.6, 9.35], [-8.26, 5.92, 11.44], [-6.19, 4.31, 11.42], [-6.19, 2.96, 13.49], [0.0, 1.6, 13.49], [0.0, 0.0, 15.55], [-6.19, 4.33, 15.55], [-6.19, 2.96, 17.62], [0.0, 1.6, 17.62], [0.0, 0.0, 19.68], [-6.19, 4.33, 19.68], [-6.19, 2.96, 21.75], [0.0, 1.6, 21.75], [0.0, 0.0, 23.81], [-6.19, 4.33, 23.81], [-6.19, 2.96, 25.87], [-8.24, 1.58, 25.9], [-0.04, 5.87, 27.96], [-6.17, 4.35, 27.92], [-6.25, 2.86, 29.86], [-0.07, 1.58, 29.99], [-4.06, 1.96, 52.48], [-6.24, 4.93, 52.46], [-2.19, 3.56, 53.39], [-8.12, 0.59, 53.39], [-3.77, 5.28, 51.77], [-6.53, 2.31, 51.78], [-1.72, 1.34, 51.63], [-0.33, 4.3, 51.63], [-4.12, 4.15, 49.38], [-6.19, 1.2, 49.39], [-2.16, 2.27, 49.19], [-8.14, 5.24, 49.19], [-4.0, 0.58, 47.93], [-6.31, 3.53, 47.91], [-2.03, 4.61, 47.77], [-0.01, 1.64, 47.75], [-4.14, 1.64, 45.5], [-6.16, 4.61, 45.48], [-2.18, 3.53, 45.34], [-8.14, 0.58, 45.33], [-3.97, 5.23, 44.03], [-6.29, 2.25, 44.04], [-2.03, 1.2, 43.87], [-8.25, 4.15, 43.88], [-4.12, 4.15, 41.6], [-6.15, 1.2, 41.61], [-2.15, 2.26, 41.44], [-8.1, 5.23, 41.45], [-4.0, 0.58, 40.16], [-6.31, 3.53, 40.14], [-2.03, 4.61, 39.99], [-0.01, 1.64, 39.98], [-4.14, 1.64, 37.73], [-6.16, 4.61, 37.71], [-2.18, 3.53, 37.57], [-8.14, 0.58, 37.56], [-4.0, 5.22, 36.27], [-6.3, 2.23, 36.27], [-2.05, 1.17, 36.13], [0.0, 4.13, 36.13], [-4.08, 4.06, 33.88], [-6.17, 1.18, 33.83], [-2.15, 2.27, 33.74], [-8.15, 5.17, 33.68], [-3.93, 0.52, 32.45], [-6.26, 3.53, 32.47], [-1.95, 4.57, 32.01], [-8.26, 1.56, 32.37]], "largest_force_eV_per_A": 0.021}, "notes_on_the_results": {"warnings": ["In r²SCAN's narrower gaps the two crystals' bands overlap, so charge that passes between them may make the offsets too small.", "The comparison with measurements had no search of the whole zone, and took every spin–orbit shift from r²SCAN, so it doesn't test how the edges of ZnSb are found here."]}, "run_times": ["structure search with the learned potential PET-MAD and D3 (96 atoms): 154 s on 16 vCPUs (AMD EPYC).", "r²SCAN+rVV10 potentials and edges of a bulk crystal in our DFT code, 2 runs (4 to 16 atoms): 6 to 7 s each on 16 vCPUs (AMD EPYC).", "HSE06 band edges of a bulk crystal in our DFT code, 2 runs (4 to 16 atoms): 7 to 23 s each on 16 vCPUs (AMD EPYC).", "r²SCAN+rVV10 relaxation of a slab in our DFT code, 5 runs (48 to 96 atoms): 21 to 214 s each on 16 vCPUs (AMD EPYC, Intel Xeon).", "r²SCAN+rVV10 single point of a slab in our DFT code, 5 runs (48 to 96 atoms): 48 to 212 s each on 16 vCPUs (AMD EPYC, Intel Xeon).", "HSE06 band edges of InGaAs₂, at listed points and over the zone, in our DFT code (4 atoms): 11 s on 16 vCPUs (Intel Xeon).", "HSE06 band edges of ZnSb, at listed points and over the zone, in our DFT code (16 atoms): 21 s on 16 vCPUs (AMD EPYC)."]}